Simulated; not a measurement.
{"material": "Pmc2₁ AlGaN₂(110) [wurtzite (10-10)] on Fdd2 Ba₃P₄(010)", "family": "junctions of semiconductors and insulators", "design": {"substrate": "Ba3P4", "film": "AlGaN2", "fit": 1}, "method": "One abrupt interface between two stoichiometric slabs in vacuum, at 0 K, with the film strained to the substrate. Indices are on the axes of each space group's standard setting. Each crystal was relaxed beforehand in r²SCAN+rVV10 in VASP. The learned potential PET-MAD ranked its faces and endings, and with D3 chose the arrangement, and but for magnetic metals and some other magnets set the film's thinning and inner displacements and each slab's far face, which DFT holds as they are. r²SCAN+rVV10 in our DFT code (PAW, 480 eV, dipole correction) relaxed up to 6 Å on each side of the interface, and the same atoms of each slab alone, for up to three pairs of endings. The values are those of the pair with the highest work of separation less the cost of its two cuts, which is the potential's less what the bare slabs gain in DFT. Band edges are those of the unstrained bulk crystals in HSE06, plus any spin–orbit shift from r²SCAN in VASP, lined up by the atoms' potentials in each slab's middle, and followed to the interface along any field there.", "check_against_measurements": {"summary": "The valence offsets were compared with published measurements on 103 pairs, whatever face was measured, and the conduction offsets on 40, many of them derived from measured gaps. They were 0.91 and 0.93 eV off (root mean square). Half of the valence offsets were within 0.38 eV, but 19 missed by over 1 eV, and the worst by 3.9 eV. Sorted afterwards, those with a face that is said to be made neutral by a partly filled plane, or with a warning of a field, did no better than predicting no change, and those with a gap of over 6 eV were about 1.2 eV off. The work and the dipole are unchecked. About a fifth of the library was added after this comparison: most of its magnets, ordered alloys and semimetals, every crystal of over 24 atoms, and those with Pr, Nd or a noble gas.", "properties": {"valence offset": {"bar": "missed, with a mean error in a change of 0.92 eV, against a bar of 0.35 and 1.76 for predicting no change", "least_change_taken_as_resolved": "0.95 eV"}, "conduction offset": {"bar": "missed, with a mean error in a change of 0.70 eV, against a bar of 0.35 and 1.42 for predicting no change", "least_change_taken_as_resolved": "0.95 eV"}}}, "known_limit": "Our DFT code often warns that a k-mesh, which is shifted off Γ, lacks the crystal's symmetry. For 107 bulk crystals with that warning, the HSE06 gaps were within 0.1 eV of VASP's. Its effect on the slabs is untested.", "warnings": ["AlGaN₂ is a small ordered cell, which stands for a crystal whose mixed atoms are usually disordered. Its gap and band edges may differ from a random one's by a few tenths of an eV.", "Nothing tests how far the two crystals would react in time, or whether this interface could be grown. Other faces, endings or oxygen contents can give very different values."], "caution": "Some of these results are doubtful; see the notes after them.", "substrate": {"formula": "Ba3P4", "space_group": "Fdd2", "lattice_lengths_A": [14.824, 18.217, 6.184], "face": "(010)", "cells_in_the_ending": 1, "outer_planes_before_relaxing": "BaP, BaP₂ at 1.5 Å, BaP at 2.9 Å", "on_the_relaxed_bare_face": "each element's outermost atom lies at a depth of 0.0 Å for Ba and 0.1 Å for P", "hse06_gap_eV": 1.07, "r2scan_rvv10_gap_without_spin_orbit_coupling_eV": 0.64, "spin_orbit_coupling_included": true, "bare_ionisation_energy_eV": 3.36, "bare_electron_affinity_eV": 2.29}, "film": {"formula": "AlGaN2", "space_group": "Pmc2_1", "lattice_lengths_A": [3.141, 5.435, 5.088], "face": "(110)", "cells_in_the_ending": 1, "outer_planes_before_relaxing": "AlGaN₂, AlGaN₂ at 0.9 Å, AlGaN₂ at 2.7 Å", "on_the_relaxed_bare_face": "each element's outermost atom lies at a depth of 0.0 Å for N, 0.2 Å for Ga and 0.3 Å for Al", "note": "The lattice lengths are the unstrained crystal's, and the bare levels the strained film's.", "hse06_gap_eV": 4.39, "r2scan_rvv10_gap_without_spin_orbit_coupling_eV": 3.55, "spin_orbit_coupling_included": true, "bare_ionisation_energy_eV": 6.75, "bare_electron_affinity_eV": 2.36}, "fit": "3 cells of AlGaN₂(110) on 2 of Ba₃P₄(010), with [1-10] along [001], in 91.7 Å² and 238 atoms; the film is strained by −1.5% and −2.9% in the plane and +1.5% along its normal", "values": {"valence_offset_eV": -1.34, "conduction_offset_eV": 1.98, "work_of_separation_J_per_m2": 1.13, "shortest_distance_across_A": 2.53, "interface_dipole_eV": 2.05, "alignment": "straddling (type I), with the lower conduction edge in Ba₃P₄ and the higher valence edge in Ba₃P₄"}, "standard_errors": {}, "definitions": {"valence_offset_eV": "The film's valence edge less the substrate's.", "conduction_offset_eV": "The film's conduction edge less the substrate's.", "work_of_separation_J_per_m2": "The energy to part the interface into two relaxed slabs, with the film still strained.", "shortest_distance_across_A": "The shortest distance between an atom of the substrate and one of the film.", "interface_dipole_eV": "How far joining raises the film's levels against the substrate's, from where a common vacuum level puts them."}, "search": ["the learned potential PET-MAD, with D3's dispersion, relaxed 32 placings, and has a work of separation of 1.18 J/m² for this one", "Ba₃P₄ ends, before relaxing and in one cell of its face, in BaP, BaP₂ at 1.5 Å, BaP at 2.9 Å", "AlGaN₂ ends, before relaxing and in one cell of its face, in AlGaN₂, AlGaN₂ at 0.9 Å, AlGaN₂ at 2.7 Å", "AlGaN₂'s indices are on its ordered cell's axes, and its (110) is the (10-10) face of its parent wurtzite"], "other_endings": [], "bonding": "shortest distance across 2.53 Å (Ga–P, the film's atom first); contacts within 1.17 times their covalent radii and 0.7 Å of both atoms' shortest: Ga–P 2.2 per nm² at 2.53–2.61 Å, Al–P 1.1 per nm² at 2.55 Å, N–Ba 7.6 per nm² at 2.65–3.17 Å, Al–Ba 2.2 per nm² at 3.04–3.24 Å, Ga–Ba 1.1 per nm² at 3.10 Å", "structure": {"cell_A": [[6.184, 0.0, 0.0], [0.0, 14.824, 0.0], [0.0, 0.0, 56.0]], "symbols": "Ba P P Ba P P Ba Ba P P Ba P P Ba Ba P P Ba P P Ba Ba P P Ba P P Ba Ba P P Ba P P Ba Ba P P Ba P P Ba Ba P P Ba P P Ba Ba P P Ba P P Ba Ba P P Ba P P Ba Ba P P Ba P P Ba N Ga Al N N Al Ga N N Ga Al N N Al Ga N N Ga Al N N Al Ga N N Ga Al N N Al Ga N N Ga Al N N Al Ga N N Ga Al N N Al Ga N N Ga Al N N Al Ga N N Ga Al N N Al Ga N N Ga Al N N Al Ga N N Ga Al N N Al Ga N N Ga Al N N Al Ga N N Ga Al N N Al Ga N N Ga Al N N Al Ga N N Ga Al N N Al Ga N N Ga Al N N Al Ga N N Ga Al N N Al Ga N N Ga Al N N Al Ga N N Ga Al N N Al Ga N N Ga Al N N Al Ga N N Ga Al N N Al Ga N N Ga Al N N Al Ga N", "substrate_atoms": 70, "positions_from_the_learned_potential_A": [[1.75, 3.88, 7.5], [4.83, 5.07, 7.57], [6.15, 6.25, 8.9], [0.04, 14.69, 9.13], [3.07, 1.13, 8.84], [1.71, 2.29, 10.24], [4.76, 3.57, 10.44], [0.05, 7.35, 11.99], [3.23, 5.96, 12.1], [4.6, 4.86, 13.45], [1.55, 3.71, 13.51], [4.6, 2.55, 13.56], [3.22, 1.43, 14.9], [0.05, 0.08, 14.98], [4.69, 3.78, 16.58], [1.68, 5.14, 16.67], [3.05, 6.26, 18.0], [3.1, 0.0, 18.06], [6.15, 1.15, 18.12], [4.77, 2.27, 19.45], [1.6, 3.63, 19.54], [3.15, 7.33, 21.14], [0.13, 5.98, 21.22], [1.51, 4.86, 22.56], [4.64, 3.71, 22.61], [1.51, 2.55, 22.67], [0.11, 1.56, 24.07], [3.15, 0.12, 23.88], [1.86, 3.72, 25.86], [5.37, 5.29, 26.72], [5.28, 6.37, 28.68], [0.05, 14.78, 26.74], [3.07, 0.87, 27.03], [2.02, 1.3, 28.91], [4.87, 3.02, 28.93], [4.85, 11.29, 7.5], [1.73, 12.48, 7.57], [3.05, 13.66, 8.9], [3.13, 7.27, 9.13], [6.16, 8.54, 8.84], [4.8, 9.7, 10.24], [1.67, 10.98, 10.44], [3.15, 14.76, 11.99], [0.14, 13.37, 12.1], [1.51, 12.27, 13.45], [4.64, 11.12, 13.51], [1.51, 9.96, 13.56], [0.13, 8.85, 14.9], [3.15, 7.49, 14.98], [1.6, 11.2, 16.58], [4.77, 12.55, 16.67], [6.15, 13.67, 18.0], [0.0, 7.41, 18.06], [3.05, 8.57, 18.12], [1.68, 9.68, 19.45], [4.69, 11.04, 19.54], [0.05, 14.75, 21.14], [3.22, 13.39, 21.22], [4.6, 12.27, 22.56], [1.55, 11.12, 22.61], [4.6, 9.96, 22.67], [3.22, 8.79, 23.98], [0.03, 7.47, 24.38], [4.7, 10.99, 25.77], [1.71, 12.44, 25.6], [3.35, 13.57, 26.55], [2.16, 7.86, 28.79], [5.27, 8.5, 27.79], [5.09, 10.39, 28.93], [1.88, 12.44, 28.98], [1.85, 10.92, 48.5], [1.83, 12.71, 48.25], [4.92, 12.73, 48.25], [4.88, 10.99, 48.5], [3.4, 13.49, 47.59], [3.38, 0.52, 47.65], [0.26, 0.53, 47.65], [0.25, 13.43, 47.53], [3.4, 10.93, 45.78], [3.37, 12.85, 45.7], [0.28, 12.85, 45.7], [0.25, 11.0, 45.73], [4.95, 13.48, 44.83], [4.92, 0.53, 44.83], [1.82, 0.53, 44.82], [1.8, 13.41, 44.78], [4.94, 10.94, 43.02], [4.92, 12.87, 42.99], [1.82, 12.86, 42.98], [1.8, 11.0, 42.97], [0.31, 13.48, 42.07], [0.28, 0.52, 42.06], [3.37, 0.51, 42.04], [3.34, 13.4, 42.02], [0.31, 10.94, 40.26], [0.28, 12.87, 40.23], [3.37, 12.86, 40.22], [3.35, 11.0, 40.21], [1.86, 13.48, 39.31], [1.83, 0.52, 39.3], [4.92, 0.51, 39.28], [4.89, 13.4, 39.26], [1.85, 10.94, 37.5], [1.83, 12.87, 37.47], [4.92, 12.86, 37.46], [4.9, 11.0, 37.45], [3.41, 13.48, 36.55], [3.37, 0.52, 36.54], [0.28, 0.51, 36.52], [0.25, 13.4, 36.5], [3.39, 10.94, 34.73], [3.4, 12.88, 34.71], [0.27, 12.87, 34.7], [0.27, 11.0, 34.68], [4.96, 13.47, 33.75], [4.9, 0.5, 33.75], [1.83, 0.51, 33.79], [1.8, 13.4, 33.77], [4.96, 10.94, 32.05], [4.92, 12.86, 31.86], [1.83, 12.86, 31.98], [1.81, 10.98, 31.77], [0.34, 13.44, 30.99], [0.32, 0.4, 31.17], [3.28, 0.46, 30.96], [3.31, 13.4, 31.01], [1.85, 1.04, 48.5], [1.83, 2.83, 48.25], [4.92, 2.85, 48.25], [4.88, 1.11, 48.5], [3.4, 3.6, 47.59], [3.38, 5.46, 47.65], [0.26, 5.47, 47.65], [0.25, 3.55, 47.53], [3.4, 1.05, 45.78], [3.37, 2.97, 45.7], [0.28, 2.97, 45.7], [0.25, 1.12, 45.73], [4.95, 3.6, 44.83], [4.92, 5.47, 44.83], [1.82, 5.47, 44.82], [1.8, 3.53, 44.78], [4.94, 1.06, 43.02], [4.92, 2.99, 42.99], [1.82, 2.98, 42.98], [1.8, 1.11, 42.97], [0.31, 3.6, 42.07], [0.28, 5.46, 42.06], [3.37, 5.45, 42.04], [3.34, 3.52, 42.02], [0.31, 1.06, 40.26], [0.28, 2.99, 40.23], [3.37, 2.98, 40.22], [3.35, 1.11, 40.21], [1.86, 3.6, 39.31], [1.83, 5.46, 39.3], [4.92, 5.45, 39.28], [4.89, 3.52, 39.26], [1.85, 1.06, 37.5], [1.83, 2.99, 37.47], [4.92, 2.98, 37.46], [4.9, 1.11, 37.45], [3.41, 3.6, 36.55], [3.37, 5.46, 36.54], [0.28, 5.45, 36.52], [0.25, 3.52, 36.5], [3.41, 1.06, 34.73], [3.36, 2.99, 34.72], [0.29, 2.97, 34.71], [0.23, 1.11, 34.67], [4.95, 3.59, 33.83], [4.93, 5.45, 33.84], [1.82, 5.43, 33.79], [1.79, 3.52, 33.72], [4.92, 1.08, 31.86], [4.95, 3.02, 32.01], [1.8, 3.02, 31.86], [1.78, 1.15, 31.97], [0.27, 3.63, 30.98], [0.24, 5.46, 31.08], [3.42, 5.4, 31.21], [3.38, 3.57, 31.03], [1.85, 5.98, 48.5], [1.83, 7.77, 48.25], [4.92, 7.79, 48.25], [4.88, 6.05, 48.5], [3.4, 8.54, 47.59], [3.38, 10.4, 47.65], [0.26, 10.41, 47.65], [0.25, 8.49, 47.53], [3.4, 5.99, 45.78], [3.37, 7.91, 45.7], [0.28, 7.91, 45.7], [0.25, 6.06, 45.73], [4.95, 8.54, 44.83], [4.92, 10.41, 44.83], [1.82, 10.41, 44.82], [1.8, 8.47, 44.78], [4.94, 6.0, 43.02], [4.92, 7.93, 42.99], [1.82, 7.92, 42.98], [1.8, 6.05, 42.97], [0.31, 8.54, 42.07], [0.28, 10.4, 42.06], [3.37, 10.4, 42.04], [3.34, 8.46, 42.02], [0.31, 6.0, 40.26], [0.28, 7.93, 40.23], [3.37, 7.92, 40.22], [3.35, 6.05, 40.21], [1.86, 8.54, 39.31], [1.83, 10.4, 39.3], [4.92, 10.4, 39.28], [4.89, 8.46, 39.26], [1.85, 6.0, 37.5], [1.83, 7.93, 37.47], [4.92, 7.92, 37.46], [4.9, 6.05, 37.45], [3.41, 8.54, 36.55], [3.37, 10.4, 36.54], [0.28, 10.4, 36.52], [0.25, 8.46, 36.5], [3.4, 6.0, 34.74], [3.39, 7.94, 34.73], [0.28, 7.93, 34.71], [0.27, 6.07, 34.69], [4.96, 8.52, 33.8], [4.92, 10.38, 33.82], [1.83, 10.4, 33.75], [1.81, 8.47, 33.79], [4.97, 6.01, 32.05], [4.96, 7.93, 31.93], [1.84, 7.93, 32.02], [1.8, 6.05, 31.88], [0.38, 8.44, 31.06], [0.21, 10.24, 31.09], [3.49, 10.26, 31.05], [3.33, 8.39, 31.07]], "relaxed_positions_A": [[1.75, 3.88, 7.5], [4.83, 5.07, 7.57], [6.15, 6.25, 8.9], [0.04, 14.69, 9.13], [3.07, 1.13, 8.84], [1.71, 2.29, 10.24], [4.76, 3.57, 10.44], [0.05, 7.35, 11.99], [3.23, 5.96, 12.1], [4.6, 4.86, 13.45], [1.55, 3.71, 13.51], [4.6, 2.55, 13.56], [3.22, 1.43, 14.9], [0.05, 0.08, 14.98], [4.69, 3.78, 16.58], [1.68, 5.14, 16.67], [3.05, 6.26, 18.0], [3.1, 0.0, 18.06], [6.15, 1.15, 18.12], [4.77, 2.27, 19.45], [1.6, 3.63, 19.54], [3.15, 7.33, 21.14], [0.13, 5.98, 21.22], [1.51, 4.86, 22.56], [4.64, 3.71, 22.61], [1.51, 2.55, 22.67], [0.1, 1.56, 24.03], [3.13, 0.1, 23.89], [1.89, 3.75, 25.83], [5.46, 5.29, 26.73], [5.23, 6.36, 28.71], [0.03, 14.83, 26.72], [3.04, 0.86, 27.0], [2.07, 1.28, 28.92], [4.87, 3.02, 28.92], [4.85, 11.29, 7.5], [1.73, 12.48, 7.57], [3.05, 13.66, 8.9], [3.13, 7.27, 9.13], [6.16, 8.54, 8.84], [4.8, 9.7, 10.24], [1.67, 10.98, 10.44], [3.15, 14.76, 11.99], [0.14, 13.37, 12.1], [1.51, 12.27, 13.45], [4.64, 11.12, 13.51], [1.51, 9.96, 13.56], [0.13, 8.85, 14.9], [3.15, 7.49, 14.98], [1.6, 11.2, 16.58], [4.77, 12.55, 16.67], [6.15, 13.67, 18.0], [0.0, 7.41, 18.06], [3.05, 8.57, 18.12], [1.68, 9.68, 19.45], [4.69, 11.04, 19.54], [0.05, 14.75, 21.14], [3.22, 13.39, 21.22], [4.6, 12.27, 22.56], [1.55, 11.12, 22.61], [4.6, 9.96, 22.67], [3.2, 8.79, 23.95], [0.0, 7.47, 24.4], [4.69, 10.95, 25.77], [1.73, 12.45, 25.64], [3.4, 13.56, 26.56], [2.09, 7.89, 28.8], [5.18, 8.47, 27.81], [5.04, 10.38, 28.95], [1.88, 12.46, 28.99], [1.85, 10.9, 48.52], [1.83, 12.69, 48.27], [4.92, 12.71, 48.27], [4.88, 10.97, 48.52], [3.4, 13.47, 47.61], [3.38, 0.5, 47.67], [0.26, 0.51, 47.67], [0.25, 13.41, 47.55], [3.4, 10.91, 45.8], [3.38, 12.83, 45.72], [0.28, 12.83, 45.72], [0.25, 10.98, 45.75], [4.95, 13.46, 44.85], [4.92, 0.51, 44.85], [1.82, 0.51, 44.84], [1.8, 13.39, 44.8], [4.94, 10.92, 43.04], [4.92, 12.85, 43.02], [1.83, 12.84, 43.0], [1.8, 10.98, 42.99], [0.31, 13.46, 42.09], [0.28, 0.5, 42.08], [3.37, 0.49, 42.06], [3.34, 13.38, 42.04], [0.31, 10.92, 40.28], [0.28, 12.85, 40.25], [3.37, 12.84, 40.24], [3.35, 10.98, 40.23], [1.86, 13.46, 39.33], [1.83, 0.5, 39.32], [4.92, 0.49, 39.3], [4.89, 13.38, 39.28], [1.85, 10.92, 37.52], [1.83, 12.85, 37.49], [4.92, 12.84, 37.48], [4.9, 10.98, 37.47], [3.41, 13.46, 36.57], [3.37, 0.5, 36.56], [0.28, 0.49, 36.54], [0.25, 13.38, 36.52], [3.4, 10.92, 34.75], [3.4, 12.86, 34.73], [0.27, 12.85, 34.71], [0.27, 10.99, 34.7], [4.96, 13.46, 33.78], [4.9, 0.49, 33.77], [1.83, 0.49, 33.81], [1.8, 13.38, 33.79], [4.96, 10.92, 32.07], [4.93, 12.85, 31.88], [1.83, 12.85, 32.0], [1.82, 10.97, 31.79], [0.35, 13.44, 31.02], [0.32, 0.4, 31.2], [3.28, 0.44, 30.97], [3.32, 13.38, 31.03], [1.85, 1.02, 48.52], [1.83, 2.81, 48.27], [4.92, 2.83, 48.27], [4.88, 1.09, 48.52], [3.4, 3.58, 47.61], [3.38, 5.44, 47.67], [0.26, 5.45, 47.67], [0.25, 3.53, 47.55], [3.4, 1.03, 45.8], [3.38, 2.95, 45.72], [0.28, 2.95, 45.72], [0.25, 1.1, 45.75], [4.95, 3.58, 44.85], [4.92, 5.45, 44.85], [1.82, 5.45, 44.84], [1.8, 3.51, 44.8], [4.94, 1.04, 43.04], [4.92, 2.97, 43.02], [1.83, 2.96, 43.0], [1.8, 1.09, 42.99], [0.31, 3.58, 42.09], [0.28, 5.44, 42.08], [3.37, 5.43, 42.06], [3.34, 3.5, 42.04], [0.31, 1.04, 40.28], [0.28, 2.97, 40.25], [3.37, 2.96, 40.24], [3.35, 1.09, 40.23], [1.86, 3.58, 39.33], [1.83, 5.44, 39.32], [4.92, 5.43, 39.3], [4.89, 3.5, 39.28], [1.85, 1.04, 37.52], [1.83, 2.97, 37.49], [4.92, 2.96, 37.48], [4.9, 1.09, 37.47], [3.41, 3.58, 36.57], [3.37, 5.44, 36.56], [0.28, 5.43, 36.54], [0.25, 3.5, 36.52], [3.41, 1.04, 34.75], [3.36, 2.97, 34.73], [0.29, 2.96, 34.72], [0.24, 1.1, 34.69], [4.96, 3.57, 33.85], [4.93, 5.44, 33.85], [1.83, 5.41, 33.79], [1.79, 3.5, 33.74], [4.92, 1.06, 31.88], [4.95, 3.01, 32.02], [1.81, 3.01, 31.87], [1.79, 1.14, 31.99], [0.28, 3.61, 31.0], [0.25, 5.43, 31.09], [3.43, 5.4, 31.18], [3.39, 3.55, 31.05], [1.85, 5.96, 48.52], [1.83, 7.75, 48.27], [4.92, 7.77, 48.27], [4.88, 6.03, 48.52], [3.4, 8.52, 47.61], [3.38, 10.38, 47.67], [0.26, 10.4, 47.67], [0.25, 8.47, 47.55], [3.4, 5.97, 45.8], [3.38, 7.89, 45.72], [0.28, 7.89, 45.72], [0.25, 6.04, 45.75], [4.95, 8.52, 44.85], [4.92, 10.39, 44.85], [1.82, 10.39, 44.84], [1.8, 8.45, 44.8], [4.94, 5.98, 43.04], [4.92, 7.91, 43.02], [1.83, 7.9, 43.0], [1.8, 6.03, 42.99], [0.31, 8.52, 42.09], [0.28, 10.38, 42.08], [3.37, 10.38, 42.06], [3.34, 8.44, 42.04], [0.31, 5.98, 40.28], [0.28, 7.91, 40.25], [3.37, 7.9, 40.24], [3.35, 6.03, 40.23], [1.86, 8.52, 39.33], [1.83, 10.38, 39.32], [4.92, 10.38, 39.3], [4.89, 8.44, 39.28], [1.85, 5.98, 37.52], [1.83, 7.91, 37.49], [4.92, 7.9, 37.48], [4.9, 6.03, 37.47], [3.41, 8.52, 36.57], [3.37, 10.38, 36.56], [0.28, 10.38, 36.54], [0.25, 8.44, 36.52], [3.4, 5.98, 34.76], [3.4, 7.91, 34.74], [0.28, 7.92, 34.73], [0.27, 6.05, 34.71], [4.97, 8.51, 33.82], [4.93, 10.37, 33.84], [1.84, 10.38, 33.75], [1.81, 8.46, 33.81], [4.98, 5.99, 32.07], [4.97, 7.91, 31.94], [1.84, 7.91, 32.03], [1.8, 6.04, 31.9], [0.39, 8.44, 31.07], [0.2, 10.24, 31.11], [3.5, 10.24, 31.04], [3.34, 8.37, 31.08]], "largest_force_eV_per_A": 0.064}, "notes_on_the_results": {"warnings": ["The joined cell has rearranged, moving an atom of Ba in Ba₃P₄ by 2.0 Å, and another search could end elsewhere."]}, "run_times": ["structure search with the learned potential PET-MAD and D3 (238 atoms): 612 s on 16 vCPUs (AMD EPYC).", "r²SCAN+rVV10 potentials and edges of a bulk crystal in our DFT code, 2 runs (8 to 14 atoms): 5 to 18 s each on 16 vCPUs (AMD EPYC, Intel Xeon).", "HSE06 band edges of a bulk crystal in our DFT code, 2 runs (8 to 14 atoms): 7 to 19 s each on 16 vCPUs (AMD EPYC).", "r²SCAN+rVV10 relaxation of a slab in our DFT code, 3 runs (70 to 238 atoms): 138 to 1,008 s each on 16 vCPUs (AMD EPYC).", "r²SCAN+rVV10 single point of a slab in our DFT code, 3 runs (70 to 238 atoms): 69 to 463 s each on 16 vCPUs (AMD EPYC)."]}